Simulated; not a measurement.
{"formula": "Ti5Mn24", "space_group": "I-43m", "property": "orbital make-up of the electronic states", "method": {"name": "r²SCAN, with Löwdin's projections of the states", "program": "our DFT code", "known_error": "In our tests on 61 crystals, our DFT code and VASP agreed within 0.05 eV on a centre and 1 point on a share nine times in ten, but another choice of orbitals often changes a share by 10 to 60% of itself, and typically moves a centre by 0.1 eV, or by 0.3 for an early metal's d and 0.7 for a metal's p."}, "notes": ["Our DFT code projects the states on free atoms' orbitals, made orthogonal by Löwdin's method, and our own script averages over energy, so counts and shares are approximate.", "A shell's centre is the mean energy of the middle 80% of its filled states, over all its element's atoms, and its marks are the means around their 10% and 90% points. Its count includes its share of the bonds, so a formally empty shell has one too.", "Energies are from the Fermi level, and states are counted down to −12 eV, or −17 for Ti 3d. A shell may have gaps between its marks, so its centre is a mean and needn't be a level. Weight in a distant band can pull a mark far out, and the centre too.", "Densities of states are of both spins, and are converged to about 5%, except beside narrow peaks and in dips. Those at the Fermi level are averaged over about 0.1 eV, so beside a steep edge they take in its tail.", "The rest of the states lies in shells that aren't named, such as most elements' outer s, or in no orbital, as between the atoms. Most metals' empty p shells aren't projected on, so their neighbours' counts and shares take in part of that weight.", "The remaining notes are on the crystal's structure and ground state.", "r²SCAN can give a metal moments that are too large, or that the real one lacks, and can choose the wrong order.", "r²SCAN's large moments on Mn made several metals' volumes over 5% too large in our tests."], "caution": "The crystal's structure or ground state is in some doubt; see the notes after the results.", "values": {"filled_shells": {"Ti 3d": {"electrons_per_atom": 3.0, "centre_eV": -1.59, "lower_mark_eV": -4.0, "upper_mark_eV": -0.3}, "Mn 3d": {"electrons_per_atom": 5.7, "centre_eV": -2.96, "lower_mark_eV": -4.3, "upper_mark_eV": -1.0}}, "states_at_the_fermi_level_per_eV_per_atom": 0.68, "mean_states_per_eV_per_atom_in_ranges_from_the_fermi_level": {"−1.5 to 0 eV": 0.87, "−0.3 to 0 eV": 0.74, "0 to 0.3 eV": 0.77, "0 to 1.5 eV": 1.16}, "shares_at_the_fermi_level_percent": {"Mn 3d": 62, "Ti 3d": 18, "the rest": 19}, "states_at_the_fermi_level_per_eV_per_atom_of_its_element": {"Ti 3d": 0.73, "Mn 3d": 0.51}}, "structure": {"cell": {"a": 9.38}, "sites": [["Ti", "2a", 0, 0, 0], ["Ti", "8c", 0.1833, 0.1833, 0.1833], ["Mn", "24g", 0.0899, 0.0899, 0.7208], ["Mn", "24g", 0.1405, 0.1405, 0.4672]], "relaxed_in": "r²SCAN", "starting_structure": "a guess, made by putting other elements into another crystal's structure, and relaxing or resizing it with learned potentials"}, "ground_state": {"method": "r²SCAN", "program": "our DFT code", "energy_above_hull_meV_per_atom": 32, "magnetic_order": "antiferromagnetic"}, "notes_on_the_results": {"notes": ["Within 1.5 eV of the Fermi level the density of states, per eV and atom and averaged over about 0.1 eV, is highest (1.35) at +1.00 eV. Within 1.5 eV of the Fermi level it is lowest (0.68) at the Fermi level.", "The remaining notes are on the crystal's structure and ground state.", "The crystal lies 32 meV per atom above another structure of this formula, one built by analogy with a form of Ti₅Re₂₄, in space group I-42m.", "A non-collinear magnetic order, of which none was calculated, is likely to be lower.", "In its magnetic order, a distortion strains the crystal by up to 0.9% and shifts atoms by up to 0.07 Å, which is averaged out in the structure that is given."]}, "run_times": {"this_property": ["Our DFT code, r²SCAN single point with density of states (29 atoms, 6×6×6 k-mesh, 10×10×10 k-mesh for the density of states, spin-polarised): 38 min on 16 vCPUs (Intel Xeon)."]}}